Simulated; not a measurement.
{"series": "Adsorption of HCl on hydroxylated HfO₂, beyond DFT", "what_changes": "its form and face", "about": "These values are gathered from the members' own records, and the series may have further members that aren't given here. A pair of members is compared in the methods that have both. The methods disagree on it if two put it in opposite orders, each by more than any stated margin, and it's otherwise too close to tell if one is within that margin. Signs are counted likewise. A percentage is null where the mean size is within the margin. Agreement between methods doesn't show that they're right.", "quantities": [{"quantity": "adsorption energy, in eV", "methods_and_checks": ["Plane-wave PAW DFT, with one adsorbate in a periodic slab's cell. A learned potential proposed the poses, r²SCAN+rVV10 relaxed the best, and the other functionals took its lowest structure, which they relaxed again on metals and left as it was elsewhere, so another form may be lower in them. Each value is for the lowest structure found in which the adsorbate stays whole, counted from the clean slab and the free adsorbate, and is negative for binding. A member that reacted in every start, or in effect in its lowest structure, is missing. Reactions weren't searched for and no barrier was calculated, so a member with no remark on a lower product may be only metastable too. Members can also differ in their cell, as each one's coverage shows, and unlike surfaces in their slab's thickness and in how fully they're ended. The methods beyond DFT are single points on r²SCAN+rVV10's structures. The RPA takes the whole slab and PBEsol's orbitals, and rSE adds renormalised single excitations. A CCSD(T)-corrected value is RPA+rSE's on the slab, or failing that r²SCAN+rVV10's, plus CCSD(T)'s difference from it on a capped cluster."], "members": [{"member": "hydroxylated monoclinic HfO₂(-111), with 2.3 terminal OH and 2.3 bridging OH per nm²", "note": "0.8 per nm²; Cl bonded to the surface's Hf at 3.02 Å, hydrogen-bonded; the search also met a lower product of a reaction, at -1.68 eV in r²SCAN+rVV10; in r²SCAN+rVV10 its class is unchecked against measurements; in RPA+rSE its class is unchecked against measurements", "RPA+rSE": -0.59, "RPA": -0.45, "r²SCAN+rVV10": -0.61, "rev-vdW-DF2": -0.51, "RPBE-D3": -0.47, "HSE06-D3": -0.6, "ωB97M-V": -0.59}, {"member": "hydroxylated monoclinic HfO₂(001), with 7.6 bridging OH per nm²", "note": "0.9 per nm²; hydrogen-bonded; the search also met a lower product of a reaction, at -1.60 eV in r²SCAN+rVV10; in r²SCAN+rVV10 its class is unchecked against measurements; in RPA+rSE its class is unchecked against measurements", "RPA+rSE": -0.31, "RPA": -0.18, "r²SCAN+rVV10": -0.4, "rev-vdW-DF2": -0.34, "RPBE-D3": -0.33, "HSE06-D3": -0.4, "ωB97M-V": -0.31}, {"member": "amorphous HfO₂ with 6.7 OH per nm²", "note": "0.8 per nm²; hydrogen-bonded; the search also met a lower product of a reaction, at -1.62 eV in r²SCAN+rVV10; in r²SCAN+rVV10 its class is unchecked against measurements; in RPA+rSE its class is unchecked against measurements", "RPA+rSE": -0.44, "RPA": -0.33, "r²SCAN+rVV10": -0.58, "rev-vdW-DF2": -0.53, "RPBE-D3": -0.58, "HSE06-D3": -0.59, "ωB97M-V": -0.43}], "agreement": {"margin": 0.05, "all methods": {"on_each_member's_sign": {"agree": 3, "disagree": 0}, "on_each_pair's_order": {"agree": 2, "disagree": 1}}, "RPA against RPA+rSE": {"on_each_member's_sign": {"agree": 3, "disagree": 0}, "on_each_pair's_order": {"agree": 3, "disagree": 0}, "mean_difference": 0.127, "mean_absolute_difference_as_percent_of_the_mean_size": 28.4, "mean_absolute_difference_in_changes_between_members_as_percent_of_their_mean_size": 10.7}, "r²SCAN+rVV10 against RPA+rSE": {"on_each_member's_sign": {"agree": 3, "disagree": 0}, "on_each_pair's_order": {"agree": 2, "disagree": 0, "too_close_to_tell": 1}, "mean_difference": -0.0833, "mean_absolute_difference_as_percent_of_the_mean_size": 18.7, "mean_absolute_difference_in_changes_between_members_as_percent_of_their_mean_size": 42.9}, "rev-vdW-DF2 against RPA+rSE": {"on_each_member's_sign": {"agree": 3, "disagree": 0}, "on_each_pair's_order": {"agree": 2, "disagree": 0, "too_close_to_tell": 1}, "mean_difference": -0.0133, "mean_absolute_difference_as_percent_of_the_mean_size": 14.9, "mean_absolute_difference_in_changes_between_members_as_percent_of_their_mean_size": 60.7}, "RPBE-D3 against RPA+rSE": {"on_each_member's_sign": {"agree": 3, "disagree": 0}, "on_each_pair's_order": {"agree": 2, "disagree": 1}, "mean_difference": -0.0133, "mean_absolute_difference_as_percent_of_the_mean_size": 20.9, "mean_absolute_difference_in_changes_between_members_as_percent_of_their_mean_size": 92.9}, "HSE06-D3 against RPA+rSE": {"on_each_member's_sign": {"agree": 3, "disagree": 0}, "on_each_pair's_order": {"agree": 2, "disagree": 0, "too_close_to_tell": 1}, "mean_difference": -0.0833, "mean_absolute_difference_as_percent_of_the_mean_size": 18.7, "mean_absolute_difference_in_changes_between_members_as_percent_of_their_mean_size": 50.0}, "ωB97M-V against RPA+rSE": {"on_each_member's_sign": {"agree": 3, "disagree": 0}, "on_each_pair's_order": {"agree": 3, "disagree": 0}, "mean_difference": 0.00333, "mean_absolute_difference_as_percent_of_the_mean_size": 0.7, "mean_absolute_difference_in_changes_between_members_as_percent_of_their_mean_size": 3.6}}}]}